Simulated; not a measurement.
{"reaction": "Ru(chd)(CO)2 + Si(OH)2(OSiH3)2 → RuH(OSi(OH)(OSiH3)2)(chd)(CO)2", "site": "Si(OH)2(OSiH3)2 stands for a geminal silanol. The surface is silica.", "fragment": "Ru(chd)(CO)2 is a fragment of the precursor Ru(chd)(CO)3, and the cost of making it is left out.", "what": "Oxidative addition. It breaks H–O, and makes Ru–H and Ru–O.", "abbreviations": {"chd": "1,3-cyclohexadiene, C6H8"}, "about": "In area-selective deposition, unwanted growth often starts at a few sites or flaws of the surface that should stay bare. This is one first reaction at such a site, of a precursor, a fragment of one, an inhibitor, a co-reactant or a by-product. The second reactant is a small molecule that stands for one site of a surface, and its other groups only cap the bonds that would go on into the solid. It's free in the gas, so it lacks the solid's stiffness, crowding and neighbouring sites, and a cap that bends round and binds can set a value or a trend. Each molecule is taken as a monomer, though some dimerise, as many of Al's do. The entropies and rates are those of two free molecules, so they don't give a chance of sticking to a surface. The reaction was listed by rule, so the same pair may react faster in another way, and its molecules may never have been made. A complex may be held by a cap, and needn't be the lowest. Formulas show which atoms were joined at the start, and no multiple bonds.", "method": {"program": "PySCF 2.15.1, in Gaussian basis sets with density fitting. Elements beyond Kr have scalar-relativistic core potentials, and lighter ones no relativity.", "search": "The learned potential OrbMol-v2 searched each molecule's shapes, conformers and spins. It sought the path from random guesses with the bonds half made, and by drawing the free molecules together, and followed each saddle down on both sides. Isomers of one complex are taken to interconvert freely.", "structures": "The lowest few forms of each molecule and the lowest path's saddles were relaxed in ωB97X-D3(BJ), in def2-TZVP with def2-SVP on C and H. So were that path's intermediates, and the reactants' complex and the deepest one where the potential binds them by over 34 kJ/mol, in one whole spin. That functional also gave the harmonic vibrations (by finite differences), the dipoles, the Mayer bond orders and the Hirshfeld charges, whose free atoms are spherical, spin-restricted Hartree–Fock ones.", "energies": "Single points on those structures in def2-TZVPD, with no counterpoise correction. ωB97M-V is the main method, and each molecule has the spin that is lowest in it. Open shells are unrestricted, and so is a singlet saddle, pair's complex or molecule with a partly filled d shell, where ωB97X-D3(BJ) finds that lower. Those states were tested for stability only in that functional, from which the others start. The d⁰ molecules of Cr, Ru and Os were tested too, unless a doubt says otherwise, but are taken as open shells only where all four functionals prefer that by 8 kJ/mol or more, since exact exchange favours it. Other singlet molecules are restricted and untested. r²SCAN has no exact exchange, and usually puts barriers too low. Spin–orbit coupling is left out, but for the levels of free O, OH and halogen atoms, which are from separate first-order PBE0 runs in our DFT code.", "thermal_terms": "Ideal gases at 1 bar, of rigid rotors with unscaled harmonic vibrations, each in one conformer. The entropy of modes under about 100 cm⁻¹ is damped by Grimme's formula. All the methods share these terms.", "rates": "Transition-state theory from the free reactants over each saddle, with Eckart's tunnelling. That is in series with their meeting, as hard spheres 5 Å across, and with the products' parting, by detailed balance with such a meeting (or for a single product, with its falling apart at kT/h). They're forward rates, in the limit of high pressure, with any complex in a steady state. An error of 10 kJ/mol changes one eightfold at 300 °C. The shared entropies' error can be tenfold too, and isn't in the spread."}, "known_errors": ["Against measurements on small molecules, ωB97M-V missed three of our five marks. Its reaction enthalpies are off by 7 kJ/mol on average (8%) in 27 cases with no transition metal, which passed, and by 20 (24%) in 14 with one, which missed. Its 16 rates of abstraction are off threefold on average, which passed. Its 12 other rates are off twentyfold, and their changes between like cases by 106%, which missed. The worst are its only two of transition metals: Ti(NMe2)4 with NH3 is ten million times too slow, for no known reason, and Fe(CO)4 with H2, which changes spin, 20,000 times too fast. Its 20 activation energies are off by 7 kJ/mol (42%), which missed. In that order CCSD(T), which lacks that Ti case, is off by 6%, 16%, elevenfold, eightfold and 21%. Four more cases have no calculated rate. Nearly all the rates are of silanes and germanes, and none is of Mo, W, Ru, Rh or Ir, nor of an exchange between centres, a silylation, an addition to an oxo or a transfer of O.", "In 47 random cases with a rate, most of them small, a separate search from other random starts gave one over ten times higher in 1 (2%), by 300,000 times, and over ten times lower in 2.", "DFT refines only the potential's lowest saddle for a stage, unless that fails. ", "No site's model was checked against a measurement on a surface. So a small difference between two sites may be chance."], "molecules": {"Ru(chd)(CO)2": {"spin": "singlet", "charges_e": ["Ru +0.30"], "dipole_D": 2.56, "symmetry_number": 1}, "Si(OH)2(OSiH3)2": {"spin": "singlet", "reacting_bonds": ["H–O 0.96 Å, order 0.93"], "dipole_D": 1.16, "symmetry_number": 1}, "RuH(OSi(OH)(OSiH3)2)(chd)(CO)2": {"search": "This form is from a further search, which started from a minimum that was met in seeking a path to it. It's 24 kJ/mol under the first search's in ωB97M-V, from which the path was sought.", "spin": "singlet", "reacting_bonds": ["Ru–H 1.57 Å, order 0.85", "Ru–O 2.07 Å, order 0.48"], "charges_e": ["Ru +0.33"], "dipole_D": 4.52, "symmetry_number": 1}}, "the_parted_bond_in_the_product": "H–O 2.59 Å, order 0.00", "reaction_enthalpy_at_298_K_kJ_mol": {"ωB97M-V": -55.0, "PW6B95-D3(BJ)": -41.4, "PBE0-D3(BJ)": -43.2, "r²SCAN-D4": -56.4, "range": "15.0 kJ/mol, 31% of their mean size", "signs": "agree"}, "of_which_zero_point_kJ_mol": 4.5, "reaction_entropy_at_298_K_J_mol_K": -224.6, "ωB97M-V_reaction_free_energy_at_1_bar_kJ_mol": {"100 °C": 29.0, "200 °C": 51.7, "300 °C": 74.2, "400 °C": 96.6}, "paths": [{"whole_spin": "singlet", "tries": 336, "path": "The lowest found. A lower one may exist.", "stages": [{"saddle_between": "the reactants' complex and the product, by descents on the potential, whose saddle is like this one", "imaginary_mode_cm-1": "1195i", "enthalpy_over_the_free_reactants_at_298_K_kJ_mol": {"ωB97M-V": 56.5, "PW6B95-D3(BJ)": 66.2, "PBE0-D3(BJ)": 66.1, "r²SCAN-D4": 56.5, "range": "9.7 kJ/mol, 16% of their mean size", "signs": "agree"}, "of_which_zero_point_kJ_mol": -6.1, "entropy_at_298_K_J_mol_K": -214.7, "parting": ["H–O 1.46 Å, order 0.22"], "forming": ["Ru–H 1.61 Å, order 0.59", "Ru–O 2.18 Å, order 0.37"], "charge_on_the_first_reactants_atoms_e": 0.3, "structure_Å": "Ru 0.00 0.00 0.00; C 1.83 0.78 0.75; H 2.77 0.25 0.57; C 0.99 0.46 1.87; H 1.24 -0.36 2.55; C -0.26 1.13 1.90; H -0.98 0.76 2.63; C -0.35 2.61 1.57; H -1.39 2.87 1.35; H -0.07 3.20 2.46; C 0.57 2.97 0.38; H 1.34 3.70 0.68; H -0.01 3.45 -0.42; C 1.26 1.73 -0.17; H 1.80 1.88 -1.10; C 0.67 -0.82 -1.59; O 1.11 -1.26 -2.54; C -1.52 0.92 -0.90; O -2.35 1.47 -1.45; O -1.07 -1.81 0.57; H 0.36 -1.49 0.50; Si -1.70 -2.10 2.02; O -0.53 -2.04 3.17; H -0.78 -2.34 4.05; O -2.86 -1.03 2.44; Si -3.96 -0.15 1.60; H -4.08 -0.65 0.21; H -3.53 1.27 1.57; H -5.28 -0.24 2.28; O -2.38 -3.58 2.01; Si -2.41 -4.73 0.83; H -3.10 -5.92 1.39; H -1.03 -5.12 0.43; H -3.15 -4.26 -0.36"}], "lowest_complexes_found": [{"what": "the reactants' complex", "enthalpy_over_the_free_reactants_at_298_K_kJ_mol": {"ωB97M-V": -129.3, "PW6B95-D3(BJ)": -116.1, "PBE0-D3(BJ)": -129.8, "r²SCAN-D4": -121.6, "range": "13.7 kJ/mol, 11% of their mean size", "signs": "agree"}, "entropy_at_298_K_J_mol_K": -217.1, "parting": ["H–O 0.96 Å, order 0.93"], "forming": ["Ru–H 5.04 Å, order 0.00", "Ru–O 4.30 Å, order 0.00"], "other_bonds_between_the_two": ["Ru–Si 2.39 Å, order 0.73", "Ru–H 1.64 Å, order 0.57"], "charge_on_the_first_reactants_atoms_e": 0.17}]}], "rates": {"°C": [100, 200, 300, 400], "log10_rate_constant_cm3_per_molecule_and_s": {"ωB97M-V": [-25.2, -23.6, -22.5, -21.7], "PW6B95-D3(BJ)": [-26.5, -24.7, -23.4, -22.5], "PBE0-D3(BJ)": [-26.5, -24.7, -23.4, -22.5], "r²SCAN-D4": [-25.2, -23.6, -22.5, -21.7], "range": [1.3, 1.1, 0.9, 0.8]}, "ωB97M-V_log10_chance_per_collision": [-15.6, -14.0, -13.0, -12.2], "ωB97M-V_limited_at_300_°C_by": "a saddle", "ωB97M-V_tunnelling_factor_at_the_highest_saddle": [2.8, 1.8, 1.5, 1.3]}, "doubts": ["Some of these results are doubtful; see the notes after them."], "notes_on_the_results": {"doubts": ["In the product the new group has bent back and binds the metal again (Ru–H 1.83 Å, order 0.29), which lowers its enthalpy and entropy. A surface may not allow that, unless it's by a neighbouring group of the site itself."]}, "run_times": ["search over shapes, conformers and spins, with the learned potential OrbMol-v2, 2 runs (15 to 19 atoms): 74 to 82 s each on 4 vCPUs (AMD EPYC).", "ωB97X-D3(BJ) relaxations and vibrations, and single points in four functionals, in PySCF, 2 runs (15 to 19 atoms): 1,181 to 1,998 s each on 8 vCPUs (AMD EPYC).", "search over shapes, conformers and spins, with the learned potential OrbMol-v2 (34 atoms): 468 s on 16 vCPUs (AMD EPYC).", "ωB97X-D3(BJ) relaxations and vibrations, and single points in four functionals, in PySCF, 2 runs (34 atoms): 10,152 to 15,282 s each on 32 vCPUs (AMD EPYC).", "search for a reaction's path, with the learned potential OrbMol-v2, 3 runs (34 atoms): 1,635 to 2,245 s each on 16 vCPUs (AMD EPYC).", "ωB97X-D3(BJ) saddle search and vibrations, and single points in four functionals, in PySCF (34 atoms): 10,384 s on 32 vCPUs (Intel Xeon).", "ωB97X-D3(BJ) relaxation of a complex, its vibrations, and single points in four functionals, in PySCF (34 atoms): 10,495 s on 32 vCPUs (AMD EPYC)."]}